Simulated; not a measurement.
{"reaction": "Mo(CH2CHCHCH2)2 + CH4 → MoH(CH2CHCHCH2)2(CH3)", "what": "Oxidative addition in the gas: the metal inserts into the C–H bond of CH4.", "abbreviations": {"CH2CHCHCH2": "butadiene"}, "about": "One reaction of two uncharged molecules in the gas. The first is a precursor for atomic layer or chemical vapour deposition, a fragment of one or the product of its earlier exchanges, and the other a co-reactant, etchant, by-product or radical that it may meet. Such reactions run where doses overlap, and are only analogues of those on a surface. The reaction was listed by rule, so the same pair may react faster in another way, and its molecules may never have been made. Each is taken as a monomer, though some, such as BH3 and many of Al's, dimerise. Formulas show which atoms are joined, and no multiple bonds.", "method": {"program": "PySCF 2.15.1, in Gaussian basis sets with density fitting. Elements beyond Kr have scalar-relativistic core potentials, and lighter ones no relativity.", "search": "The learned potential OrbMol-v2 searched each molecule's shapes, conformers and spins. It sought the path from random guesses with the bonds half made, and by drawing the free molecules together, and followed each saddle down on both sides. Isomers of one complex are taken to interconvert freely.", "structures": "The lowest few forms of each molecule and the lowest path's saddles were relaxed in ωB97X-D3(BJ), in def2-TZVP with def2-SVP on C and H. So were that path's intermediates, and the reactants' complex and the deepest one where the potential binds them by over 34 kJ/mol, in one whole spin. That functional also gave the harmonic vibrations (by finite differences), the dipoles, the Mayer bond orders and the Hirshfeld charges, whose free atoms are spherical, spin-restricted Hartree–Fock ones.", "energies": "Single points on those structures in def2-TZVPD, with no counterpoise correction. ωB97M-V is the main method, and each molecule has the spin that is lowest in it. Open shells are unrestricted, and so is a singlet saddle, pair's complex or molecule with a partly filled d shell, where ωB97X-D3(BJ) finds that lower. Those states were tested for stability only in that functional, from which the others start. The d⁰ molecules of Cr, Ru and Os were tested too, unless a doubt says otherwise, but are taken as open shells only where all four functionals prefer that by 8 kJ/mol or more, since exact exchange favours it. Other singlet molecules are restricted and untested. r²SCAN has no exact exchange, and usually puts barriers too low. Spin–orbit coupling is left out, but for the levels of free O, OH and halogen atoms, which are from separate first-order PBE0 runs in our DFT code.", "thermal_terms": "Ideal gases at 1 bar, of rigid rotors with unscaled harmonic vibrations, each in one conformer. The entropy of modes under about 100 cm⁻¹ is damped by Grimme's formula. All the methods share these terms.", "rates": "Transition-state theory from the free reactants over each saddle, with Eckart's tunnelling. That is in series with their meeting, as hard spheres 5 Å across, and with the products' parting, by detailed balance with such a meeting (or for a single product, with its falling apart at kT/h). They're forward rates, in the limit of high pressure, with any complex in a steady state. An error of 10 kJ/mol changes one eightfold at 300 °C. The shared entropies' error can be tenfold too, and isn't in the spread."}, "known_errors": ["Against measurements on small molecules, ωB97M-V missed three of our five marks. Its reaction enthalpies are off by 7 kJ/mol on average (8%) in 27 cases with no transition metal, which passed, and by 20 (24%) in 14 with one, which missed. Its 16 rates of abstraction are off threefold on average, which passed. Its 12 other rates are off twentyfold, and their changes between like cases by 106%, which missed. The worst are its only two of transition metals: Ti(NMe2)4 with NH3 is ten million times too slow, for no known reason, and Fe(CO)4 with H2, which changes spin, 20,000 times too fast. Its 20 activation energies are off by 7 kJ/mol (42%), which missed. In that order CCSD(T), which lacks that Ti case, is off by 6%, 16%, elevenfold, eightfold and 21%. Four more cases have no calculated rate. Nearly all the rates are of silanes and germanes, and none is of Mo, W, Ru, Rh or Ir, nor of an exchange between centres, a silylation, an addition to an oxo or a transfer of O.", "In 47 random cases with a rate, most of them small, a separate search from other random starts gave one over ten times higher in 1 (2%), by 300,000 times, and over ten times lower in 2.", "DFT refines only the potential's lowest saddle for a stage, unless that fails. "], "molecules": {"Mo(CH2CHCHCH2)2": {"spin": "triplet", "other_spins_over_it_kJ_mol": {"singlet": {"ωB97M-V": 16.9, "PW6B95-D3(BJ)": 13.1, "PBE0-D3(BJ)": 21.9, "r²SCAN-D4": 23.2}}, "charges_e": ["Mo +0.45"], "dipole_D": 1.31, "symmetry_number": 2}, "CH4": {"spin": "singlet", "reacting_bonds": ["C–H 1.10 Å, order 1.00"], "dipole_D": 0.0, "symmetry_number": 12}, "MoH(CH2CHCHCH2)2(CH3)": {"spin": "singlet", "reacting_bonds": ["Mo–C 2.20 Å, order 1.02", "Mo–H 1.67 Å, order 0.82"], "charges_e": ["Mo +0.53"], "dipole_D": 0.85, "symmetry_number": 1}}, "the_parted_bond_in_the_product": "C–H 2.09 Å, order 0.05", "reaction_enthalpy_at_298_K_kJ_mol": {"ωB97M-V": -15.6, "PW6B95-D3(BJ)": -14.8, "PBE0-D3(BJ)": -13.7, "r²SCAN-D4": -23.7, "range": "10.0 kJ/mol, 59% of their mean size", "signs": "agree"}, "of_which_zero_point_kJ_mol": 9.2, "reaction_entropy_at_298_K_J_mol_K": -170.0, "ωB97M-V_reaction_free_energy_at_1_bar_kJ_mol": {"100 °C": 47.6, "200 °C": 64.1, "300 °C": 80.4, "400 °C": 96.5}, "paths": [{"whole_spin": "singlet", "tries": 208, "path": "The lowest found. A lower one may exist.", "stages": [{"no_saddle_in_DFT": "On the potential the free reactants can fall together into an intermediate with both the old and the new bonds with no barrier. ωB97X-D3(BJ) single points at 17 places on that approach, from +71 to +34 kJ/mol over those molecules in their lowest spins, rise by 9 kJ/mol, so there may be a barrier of up to about that, but a search from their top found no saddle of this reaction."}, {"saddle_between": "an intermediate with both the old and the new bonds and the product, by descents on the potential, whose saddle is like this one", "imaginary_mode_cm-1": "745i", "enthalpy_over_the_free_reactants_at_298_K_kJ_mol": {"ωB97M-V": 12.7, "PW6B95-D3(BJ)": 13.3, "PBE0-D3(BJ)": 12.5, "r²SCAN-D4": 10.9, "range": "2.4 kJ/mol, 19% of their mean size", "signs": "agree"}, "of_which_zero_point_kJ_mol": 5.4, "entropy_at_298_K_J_mol_K": -168.8, "parting": ["C–H 1.40 Å, order 0.38"], "forming": ["Mo–C 2.32 Å, order 0.66", "Mo–H 1.69 Å, order 0.56"], "charge_on_the_first_reactants_atoms_e": 0.06, "structure_Å": "Mo 0.00 0.00 0.00; C 2.01 -0.24 -0.90; H 1.80 -0.29 -1.98; H 2.72 -0.99 -0.55; C 1.99 1.01 -0.23; H 2.63 1.19 0.64; C 0.98 1.96 -0.52; H 0.88 2.82 0.15; C -0.05 1.69 -1.46; H -0.88 2.41 -1.52; H 0.17 1.19 -2.40; C -2.13 -0.39 -0.56; H -2.88 0.39 -0.66; H -2.01 -1.01 -1.46; C -1.91 -0.95 0.73; H -2.44 -0.53 1.59; C -0.83 -1.84 0.99; H -0.60 -2.07 2.03; C 0.05 -2.21 -0.06; H 0.94 -2.79 0.21; H -0.35 -2.45 -1.05; C -0.41 1.23 1.92; H -1.20 1.85 1.48; H 0.38 1.91 2.29; H -0.83 0.71 2.79; H 0.49 0.20 1.61"}]}, {"whole_spin": "triplet", "tries": 160, "path": "The lowest found. A lower one may exist.", "stages": [{"saddle_between": "the reactants' complex and the product, by descents on the potential, whose saddle is like this one", "imaginary_mode_cm-1": "949i", "enthalpy_over_the_free_reactants_at_298_K_kJ_mol": {"ωB97M-V": 105.3, "PW6B95-D3(BJ)": 107.8, "PBE0-D3(BJ)": 100.3, "r²SCAN-D4": 95.0, "range": "12.8 kJ/mol, 13% of their mean size", "signs": "agree"}, "of_which_zero_point_kJ_mol": -4.7, "entropy_at_298_K_J_mol_K": -136.3, "parting": ["C–H 1.65 Å, order 0.23"], "forming": ["Mo–C 2.25 Å, order 0.78", "Mo–H 1.69 Å, order 0.59"], "other_bonds_between_the_two": ["C–H 2.22 Å, order 0.13"], "charge_on_the_first_reactants_atoms_e": 0.1, "spin_on_them": 1.78, "structure_Å": "Mo 0.00 0.00 0.00; C -1.16 -1.86 -0.17; H -0.50 -2.72 0.04; H -1.82 -2.01 -1.03; C -1.70 -1.12 0.93; H -2.72 -0.72 0.92; C -0.82 -0.73 1.98; H -1.18 -0.01 2.72; C 0.56 -1.07 1.93; H 0.86 -2.07 1.61; H 1.22 -0.61 2.67; C -0.20 0.76 -2.17; H -1.11 0.68 -2.76; H 0.21 1.77 -2.08; C 0.66 -0.37 -2.13; H 0.35 -1.29 -2.63; C 1.82 -0.42 -1.31; H 2.33 -1.39 -1.22; C 2.17 0.64 -0.45; H 1.97 1.68 -0.74; H 2.98 0.50 0.26; C -0.56 1.99 0.88; H 0.24 1.99 1.64; H -0.38 2.82 0.18; H -1.30 1.05 -0.26; H -1.52 2.17 1.38"}]}], "rates": {"whole_spin": "singlet", "°C": [100, 200, 300, 400], "log10_rate_constant_cm3_per_molecule_and_s": {"ωB97M-V": [-16.8, -16.3, -15.9, -15.5], "PW6B95-D3(BJ)": [-16.9, -16.3, -15.9, -15.6], "PBE0-D3(BJ)": [-16.8, -16.2, -15.8, -15.5], "r²SCAN-D4": [-16.6, -16.1, -15.7, -15.4], "range": [0.3, 0.2, 0.2, 0.2]}, "ωB97M-V_log10_chance_per_collision": [-7.6, -7.1, -6.7, -6.4], "ωB97M-V_limited_at_300_°C_by": "a saddle", "ωB97M-V_tunnelling_factor_at_the_highest_saddle": [1.5, 1.3, 1.2, 1.1]}, "doubts": ["A single product has to lose its energy in collisions, so at a reactor's low pressure the rate can be far lower, or the product may fall apart in another way.", "Some of these results are doubtful; see the notes after them."], "notes_on_the_results": {"doubts": ["A stage of the singlet path has no saddle in DFT, and its rate takes that stage to be no bottleneck.", "The rate is the singlet path's, which the reactants in their lowest spins can reach only by a change of spin. That crossing wasn't calculated, and can make it far slower.", "The triplet path, which the reactants enter with no crossing, gives a log10 rate constant of -22.6 at 300 °C in ωB97M-V, which is what would remain if they never crossed on the way in."]}, "run_times": ["search over shapes, conformers and spins, with the learned potential OrbMol-v2, 2 runs (5 to 21 atoms): 9 to 159 s each on 4 vCPUs (Intel Xeon).", "ωB97X-D3(BJ) relaxations and vibrations, and single points in four functionals, in PySCF (21 atoms): 2,442 s on 16 vCPUs (AMD EPYC).", "ωB97X-D3(BJ) relaxations and vibrations, and single points in four functionals, in PySCF (5 atoms): 15 s on 4 vCPUs (AMD EPYC).", "search over shapes, conformers and spins, with the learned potential OrbMol-v2 (26 atoms): 192 s on 16 vCPUs (AMD EPYC).", "ωB97X-D3(BJ) relaxations and vibrations, and single points in four functionals, in PySCF (26 atoms): 5,008 s on 8 vCPUs (AMD EPYC).", "search for a reaction's path, with the learned potential OrbMol-v2, 4 runs (26 atoms): 932 to 1,593 s each on 16 vCPUs (AMD EPYC, Intel Xeon).", "ωB97X-D3(BJ) single points along a path, and a saddle search from its top, in PySCF (26 atoms): 13,923 s on 8 vCPUs (AMD EPYC).", "ωB97X-D3(BJ) saddle search and vibrations, and single points in four functionals, in PySCF, 2 runs (26 atoms): 2,652 to 4,154 s each on 8 vCPUs (AMD EPYC)."]}